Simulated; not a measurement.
{"material": "F-43m CuI(110) on Pa-3 MgTe₂(110)", "family": "junctions of semiconductors and insulators", "design": {"substrate": "MgTe2", "film": "CuI", "fit": 1}, "method": "One abrupt interface between two stoichiometric slabs in vacuum, at 0 K, with the film strained to the substrate. Indices are on the axes of each space group's standard setting. Each crystal was relaxed beforehand in r²SCAN+rVV10 in VASP. The learned potential PET-MAD ranked its faces and endings, and with D3 chose the arrangement, and but for magnetic metals and some other magnets set the film's thinning and inner displacements and each slab's far face, which DFT holds as they are. r²SCAN+rVV10 in our DFT code (PAW, 480 eV, dipole correction) relaxed up to 6 Å on each side of the interface, and the same atoms of each slab alone, for up to three pairs of endings. The values are those of the pair with the highest work of separation less the cost of its two cuts, which is the potential's less what the bare slabs gain in DFT. Band edges are those of the unstrained bulk crystals in HSE06, plus any spin–orbit shift from r²SCAN in VASP, lined up by the atoms' potentials in each slab's middle, and followed to the interface along any field there.", "check_against_measurements": {"summary": "The valence offsets were compared with published measurements on 103 pairs, whatever face was measured, and the conduction offsets on 40, many of them derived from measured gaps. They were 0.91 and 0.93 eV off (root mean square). Half of the valence offsets were within 0.38 eV, but 19 missed by over 1 eV, and the worst by 3.9 eV. Sorted afterwards, those with a face that is said to be made neutral by a partly filled plane, or with a warning of a field, did no better than predicting no change, and those with a gap of over 6 eV were about 1.2 eV off. The work and the dipole are unchecked. About a fifth of the library was added after this comparison: most of its magnets, ordered alloys and semimetals, every crystal of over 24 atoms, and those with Pr, Nd or a noble gas.", "properties": {"valence offset": {"bar": "missed, with a mean error in a change of 0.92 eV, against a bar of 0.35 and 1.76 for predicting no change", "least_change_taken_as_resolved": "0.95 eV"}, "conduction offset": {"bar": "missed, with a mean error in a change of 0.70 eV, against a bar of 0.35 and 1.42 for predicting no change", "least_change_taken_as_resolved": "0.95 eV"}}}, "known_limit": "Our DFT code often warns that a k-mesh, which is shifted off Γ, lacks the crystal's symmetry. For 107 bulk crystals with that warning, the HSE06 gaps were within 0.1 eV of VASP's. Its effect on the slabs is untested.", "warnings": ["Nothing tests how far the two crystals would react in time, or whether this interface could be grown. Other faces, endings or oxygen contents can give very different values."], "caution": "Some of these results are doubtful; see the notes after them.", "substrate": {"formula": "MgTe2", "space_group": "Pa-3", "lattice_lengths_A": [7.043, 7.043, 7.043], "face": "(110)", "cells_in_the_ending": 1, "outer_planes_before_relaxing": "Te, Mg₂Te₂ at 1.1 Å, Te₂ at 2.4 Å (the cut goes through a plane of Te₂, and leaves it partly filled, with Te)", "on_the_relaxed_bare_face": "each element's outermost atom lies at a depth of 0.0 Å for Te and 1.5 Å for Mg", "hse06_gap_eV": 1.74, "r2scan_rvv10_gap_without_spin_orbit_coupling_eV": 1.33, "spin_orbit_coupling_included": true, "bare_ionisation_energy_eV": 5.43, "bare_electron_affinity_eV": 3.69}, "film": {"formula": "CuI", "space_group": "F-43m", "lattice_lengths_A": [5.985, 5.985, 5.985], "face": "(110)", "cells_in_the_ending": 1, "outer_planes_before_relaxing": "CuI, CuI at 2.1 Å", "on_the_relaxed_bare_face": "each element's outermost atom lies at a depth of 0.0 Å for I and 1.3 Å for Cu", "note": "The lattice lengths are the unstrained crystal's, and the bare levels the strained film's.", "hse06_gap_eV": 2.56, "r2scan_rvv10_gap_without_spin_orbit_coupling_eV": 1.67, "spin_orbit_coupling_included": true, "bare_ionisation_energy_eV": 5.43, "bare_electron_affinity_eV": 2.87}, "fit": "3 cells of CuI(110) on 1 of MgTe₂(110), with [1-1-2] along [001], in 70.2 Å² and 108 atoms; the film is strained by −3.9% and −3.9% in the plane and +4.1% along its normal", "values": {"valence_offset_eV": 0.33, "conduction_offset_eV": 1.14, "work_of_separation_J_per_m2": 0.49, "shortest_distance_across_A": 2.46, "interface_dipole_eV": 0.32, "alignment": "staggered (type II), with the lower conduction edge in MgTe₂ and the higher valence edge in CuI"}, "standard_errors": {}, "definitions": {"valence_offset_eV": "The film's valence edge less the substrate's.", "conduction_offset_eV": "The film's conduction edge less the substrate's.", "work_of_separation_J_per_m2": "The energy to part the interface into two relaxed slabs, with the film still strained.", "shortest_distance_across_A": "The shortest distance between an atom of the substrate and one of the film.", "interface_dipole_eV": "How far joining raises the film's levels against the substrate's, from where a common vacuum level puts them."}, "search": ["the learned potential PET-MAD, with D3's dispersion, relaxed 32 placings, and has a work of separation of 0.47 J/m² for this one", "MgTe₂ ends, before relaxing and in one cell of its face, in Te, Mg₂Te₂ at 1.1 Å, Te₂ at 2.4 Å (the cut goes through a plane of Te₂, and leaves it partly filled, with Te)", "CuI ends, before relaxing and in one cell of its face, in CuI, CuI at 2.1 Å"], "other_endings": [], "bonding": "shortest distance across 2.46 Å (Cu–Te, the film's atom first); contacts within 1.17 times their covalent radii and 0.7 Å of both atoms' shortest: Cu–Te 4.3 per nm² at 2.46–2.65 Å, I–Mg 2.9 per nm² at 2.90–3.02 Å", "structure": {"cell_A": [[7.043, 0.0, 0.0], [0.0, 9.96, 0.0], [0.0, 0.0, 56.0]], "symbols": "Te Mg Mg Te Te Te Te Mg Mg Te Te Te Te Mg Mg Te Te Te Te Mg Mg Te Te Te Te Mg Mg Te Te Te Te Mg Mg Te Te Te Te Mg Mg Te Te Te Te Mg Mg Te Te Te Te Mg Mg Te Te Te Cu I Cu I Cu I Cu I Cu I Cu I Cu I Cu I Cu I Cu I Cu I Cu I Cu I Cu I Cu I Cu I Cu I Cu I Cu I Cu I Cu I Cu I Cu I Cu I Cu I Cu I Cu I", "substrate_atoms": 54, "positions_from_the_learned_potential_A": [[4.68, 4.92, 7.11], [6.94, 0.11, 8.74], [7.02, 5.01, 8.66], [2.59, 1.09, 8.27], [4.37, 8.89, 8.18], [2.85, 5.05, 9.21], [6.17, 2.6, 9.75], [3.57, 7.52, 10.68], [3.38, 2.48, 10.74], [6.23, 6.39, 10.94], [0.88, 8.56, 10.87], [0.77, 2.49, 12.0], [4.3, 0.02, 12.14], [0.0, 4.98, 13.29], [0.0, 0.0, 13.29], [2.72, 6.11, 13.29], [4.32, 3.85, 13.29], [2.72, 0.0, 14.42], [6.25, 7.47, 14.65], [3.52, 2.49, 15.78], [3.52, 7.47, 15.78], [6.25, 1.36, 15.78], [0.8, 3.62, 15.78], [0.8, 7.47, 16.91], [4.32, 4.98, 17.14], [0.0, 0.0, 18.27], [0.0, 4.98, 18.27], [2.72, 1.13, 18.27], [4.32, 8.83, 18.27], [2.72, 4.98, 19.4], [6.25, 2.49, 19.63], [3.52, 7.47, 20.76], [3.52, 2.49, 20.76], [6.25, 6.34, 20.76], [0.8, 8.6, 20.76], [0.8, 2.49, 21.89], [4.32, 0.0, 22.12], [0.0, 4.98, 23.25], [0.0, 0.0, 23.25], [2.72, 6.11, 23.25], [4.32, 3.85, 23.25], [2.76, 0.0, 24.42], [6.23, 7.5, 24.59], [3.51, 2.53, 25.66], [3.56, 7.44, 25.74], [6.17, 1.36, 25.75], [0.74, 3.6, 25.76], [0.81, 7.38, 26.86], [4.23, 4.96, 27.16], [0.11, 9.84, 28.04], [6.95, 5.03, 28.12], [2.57, 1.21, 27.94], [4.32, 9.03, 28.39], [2.52, 5.05, 29.35], [3.14, 0.12, 47.55], [1.38, 8.83, 48.89], [0.56, 9.41, 46.57], [0.3, 2.12, 46.37], [3.87, 9.56, 44.24], [1.42, 8.8, 44.2], [0.32, 9.58, 42.01], [0.23, 2.18, 42.01], [3.84, 9.58, 39.8], [1.4, 8.82, 39.8], [0.32, 9.58, 37.6], [0.23, 2.18, 37.6], [3.84, 9.52, 35.36], [1.38, 8.8, 35.4], [0.17, 9.61, 33.25], [0.61, 2.15, 33.3], [3.73, 9.43, 30.95], [1.03, 9.03, 30.84], [0.8, 6.76, 47.55], [6.08, 5.51, 48.89], [5.25, 6.09, 46.57], [5.0, 8.76, 46.37], [1.53, 6.24, 44.24], [6.12, 5.48, 44.2], [5.02, 6.26, 42.01], [4.93, 8.82, 42.01], [1.5, 6.26, 39.8], [6.1, 5.5, 39.8], [5.02, 6.26, 37.6], [4.93, 8.82, 37.6], [1.55, 6.24, 35.38], [6.13, 5.5, 35.44], [4.98, 5.96, 33.16], [4.86, 8.64, 33.18], [2.78, 7.48, 29.7], [6.26, 5.52, 30.94], [5.49, 3.44, 47.55], [3.73, 2.19, 48.89], [2.9, 2.77, 46.57], [2.65, 5.44, 46.37], [6.22, 2.92, 44.24], [3.77, 2.16, 44.2], [2.67, 2.94, 42.01], [2.58, 5.5, 42.01], [6.19, 2.94, 39.8], [3.75, 2.18, 39.8], [2.67, 2.94, 37.6], [2.58, 5.5, 37.6], [6.26, 2.95, 35.24], [3.85, 2.12, 35.5], [3.19, 3.12, 33.2], [2.48, 5.56, 33.14], [5.64, 3.57, 32.55], [4.16, 2.02, 31.14]], "relaxed_positions_A": [[4.68, 4.92, 7.11], [6.94, 0.11, 8.74], [7.02, 5.01, 8.66], [2.59, 1.09, 8.27], [4.37, 8.89, 8.18], [2.85, 5.05, 9.21], [6.17, 2.6, 9.75], [3.57, 7.52, 10.68], [3.38, 2.48, 10.74], [6.23, 6.39, 10.94], [0.88, 8.56, 10.87], [0.77, 2.49, 12.0], [4.3, 0.02, 12.14], [0.0, 4.98, 13.29], [0.0, 0.0, 13.29], [2.72, 6.11, 13.29], [4.32, 3.85, 13.29], [2.72, 0.0, 14.42], [6.25, 7.47, 14.65], [3.52, 2.49, 15.78], [3.52, 7.47, 15.78], [6.25, 1.36, 15.78], [0.8, 3.62, 15.78], [0.8, 7.47, 16.91], [4.32, 4.98, 17.14], [0.0, 0.0, 18.27], [0.0, 4.98, 18.27], [2.72, 1.13, 18.27], [4.32, 8.83, 18.27], [2.72, 4.98, 19.4], [6.25, 2.49, 19.63], [3.52, 7.47, 20.76], [3.52, 2.49, 20.76], [6.25, 6.34, 20.76], [0.8, 8.6, 20.76], [0.8, 2.49, 21.89], [4.32, 0.0, 22.12], [0.0, 4.98, 23.25], [0.0, 0.0, 23.25], [2.72, 6.11, 23.25], [4.32, 3.85, 23.25], [2.75, 0.01, 24.41], [6.24, 7.5, 24.61], [3.51, 2.54, 25.66], [3.57, 7.45, 25.78], [6.18, 1.36, 25.76], [0.74, 3.61, 25.77], [0.8, 7.37, 26.89], [4.25, 4.96, 27.17], [0.11, 9.84, 28.08], [6.95, 5.02, 28.17], [2.58, 1.22, 27.94], [4.3, 9.02, 28.41], [2.53, 5.06, 29.36], [3.16, 0.1, 47.56], [1.4, 8.81, 48.9], [0.57, 9.39, 46.58], [0.32, 2.1, 46.38], [3.89, 9.54, 44.25], [1.43, 8.79, 44.21], [0.33, 9.56, 42.02], [0.24, 2.16, 42.02], [3.86, 9.56, 39.82], [1.42, 8.8, 39.82], [0.33, 9.56, 37.61], [0.24, 2.16, 37.61], [3.85, 9.51, 35.38], [1.38, 8.78, 35.41], [0.14, 9.6, 33.32], [0.61, 2.14, 33.29], [3.7, 9.43, 30.95], [1.0, 9.03, 30.86], [0.81, 6.74, 47.56], [6.09, 5.49, 48.9], [5.26, 6.07, 46.58], [5.01, 8.74, 46.38], [1.54, 6.22, 44.25], [6.13, 5.47, 44.21], [5.03, 6.24, 42.02], [4.94, 8.8, 42.02], [1.51, 6.24, 39.82], [6.11, 5.48, 39.82], [5.03, 6.24, 37.61], [4.94, 8.8, 37.61], [1.56, 6.21, 35.4], [6.13, 5.49, 35.44], [4.98, 5.96, 33.2], [4.83, 8.64, 33.17], [2.72, 7.49, 29.7], [6.24, 5.51, 30.94], [5.5, 3.42, 47.56], [3.74, 2.17, 48.9], [2.92, 2.75, 46.58], [2.66, 5.42, 46.38], [6.24, 2.9, 44.25], [3.78, 2.15, 44.21], [2.68, 2.92, 42.02], [2.59, 5.48, 42.02], [6.2, 2.92, 39.82], [3.76, 2.16, 39.82], [2.68, 2.92, 37.61], [2.59, 5.48, 37.61], [6.28, 2.94, 35.26], [3.87, 2.11, 35.5], [3.19, 3.1, 33.21], [2.48, 5.54, 33.14], [5.64, 3.58, 32.6], [4.17, 2.02, 31.13]], "largest_force_eV_per_A": 0.023}, "notes_on_the_results": {"warnings": ["MgTe₂'s bare levels, and so the dipole, are those of its partly filled plane, and may be far from a real surface's. So may the line-up, where the crystals hardly bond.", "The joined cell has rearranged, moving an atom of Cu in CuI by 2.2 Å, and another search could end elsewhere.", "The crystals have begun to react or mix, and the values include that. These atoms have lost at least half of their shortest bonds to their own crystal, and are bonded to the other: 1 Cu of CuI (from I to Te).", "Alone, the slab of CuI has rearranged, moving an atom of Cu by 1.4 Å, much as in the joined cell. Its bare levels are that slab's, and the work is measured against it."]}, "run_times": ["structure search with the learned potential PET-MAD and D3 (108 atoms): 143 s on 16 vCPUs (AMD EPYC).", "r²SCAN+rVV10 potentials and edges of a bulk crystal in our DFT code, 2 runs (2 to 12 atoms): 6 to 13 s each on 16 vCPUs (AMD EPYC, Intel Xeon).", "HSE06 band edges of a bulk crystal in our DFT code, 2 runs (2 to 12 atoms): 7 to 18 s each on 16 vCPUs (AMD EPYC).", "r²SCAN+rVV10 relaxation of a slab in our DFT code, 3 runs (54 to 108 atoms): 43 to 222 s each on 16 vCPUs (AMD EPYC, Intel Xeon).", "r²SCAN+rVV10 single point of a slab in our DFT code, 3 runs (54 to 108 atoms): 39 to 153 s each on 16 vCPUs (AMD EPYC, Intel Xeon)."]}